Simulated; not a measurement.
{"formula": "BaPd4Si4", "space_group": "I4/m", "property": "orbital make-up of the electronic states", "method": {"name": "r²SCAN, with Löwdin's projections of the states", "program": "our DFT code", "known_error": "In our tests on 61 crystals, our DFT code and VASP agreed within 0.05 eV on a centre and 1 point on a share nine times in ten, but another choice of orbitals often changes a share by 10 to 60% of itself, and typically moves a centre by 0.1 eV, or by 0.3 for an early metal's d and 0.7 for a metal's p."}, "notes": ["Our DFT code projects the states on free atoms' orbitals, made orthogonal by Löwdin's method, and our own script averages over energy, so counts and shares are approximate.", "A shell's centre is the mean energy of the middle 80% of its filled states, over all its element's atoms, and its marks are the means around their 10% and 90% points. Its count includes its share of the bonds, so a formally empty shell has one too.", "Energies are from the Fermi level, and states are counted down to −12 eV, or −17 for Ba 5p and Si 3p. A shell may have gaps between its marks, so its centre is a mean and needn't be a level. Weight in a distant band can pull a mark far out, and the centre too.", "Densities of states are of both spins, and are converged to about 5%, except beside narrow peaks and in dips. Those at the Fermi level are averaged over about 0.1 eV, so beside a steep edge they take in its tail.", "The rest of the states lies in shells that aren't named, such as most elements' outer s, or in no orbital, as between the atoms. Most metals' empty p shells aren't projected on, so their neighbours' counts and shares take in part of that weight.", "The empty d shell of Ba is projected on for the shares, and not for the counts.", "The d shell of Ba is wide enough to take in part of the neighbours' states, so its weight at the Fermi level can be too high.", "These states are calculated without spin–orbit coupling, which would split Ba 5p."], "caution": "The crystal's structure or ground state is in some doubt; see the notes after the results.", "values": {"filled_shells": {"Ba 5p": {"electrons_per_atom": 6.0, "centre_eV": -14.25, "lower_mark_eV": -14.3, "upper_mark_eV": -13.3}, "Pd 4d": {"electrons_per_atom": 9.3, "centre_eV": -4.52, "lower_mark_eV": -6.5, "upper_mark_eV": -2.9}, "Si 3p": {"electrons_per_atom": 2.9, "centre_eV": -4.4, "lower_mark_eV": -8.7, "upper_mark_eV": -1.3}}, "states_at_the_fermi_level_per_eV_per_atom": 0.17, "mean_states_per_eV_per_atom_in_ranges_from_the_fermi_level": {"−1.5 to 0 eV": 0.19, "−0.3 to 0 eV": 0.12, "0 to 0.3 eV": 0.36, "0 to 1.5 eV": 0.4}, "shares_at_the_fermi_level_percent": {"Ba 5d": 38, "Si 3p": 31, "Pd 4d": 14, "the rest": 17}, "states_at_the_fermi_level_per_eV_per_atom_of_its_element": {"Ba 5d": 0.57, "Pd 4d": 0.053, "Si 3p": 0.12}}, "structure": {"cell": {"a": 8.474, "c": 4.584}, "sites": [["Ba", "2a", 0, 0, 0], ["Pd", "8h", 0.1894, 0.334, 0], ["Si", "8h", 0.1162, 0.6098, 0]], "relaxed_in": "r²SCAN", "starting_structure": "a guess, made by putting other elements into another crystal's structure, and relaxing or resizing it with learned potentials"}, "ground_state": {"method": "r²SCAN", "program": "our DFT code", "energy_above_hull_meV_per_atom": 0, "magnetic_order": "none"}, "notes_on_the_results": {"notes": ["Within 1.5 eV of the Fermi level the density of states, per eV and atom and averaged over about 0.1 eV, is highest (0.57) at +0.35 eV. Within 1.5 eV of the Fermi level it is lowest (0.11) at −0.10 eV.", "The remaining notes are on the crystal's structure and ground state.", "Learned potentials relaxed some other structures of this formula and put them higher, and DFT didn't calculate them, so one may still be lower."]}, "run_times": {"this_property": ["Our DFT code, r²SCAN single point with density of states, 2 runs (9 atoms, 9×9×9 k-mesh, 16×16×16 k-mesh for the density of states): 34 s each on 16 vCPUs (AMD EPYC).", "Of these, the runs added for the analysis of the shells (methods run: r²SCAN) used 9.1 vCPU-minutes.", "Of these, the runs added for the analysis of the Fermi level (methods run: r²SCAN) used 9.1 vCPU-minutes.", "A calculation may also rest on runs that weren't added for it."]}}